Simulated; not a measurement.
{"formula": "RaBe(PO4)F", "space_group": "Cc", "property": "effective masses", "method": {"name": "r²SCAN without spin–orbit coupling or phonons, as the bare bands' conductivity masses, averaged over each edge's carriers at 300 K", "program": "The DFT code and BoltzTraP2 26.3.1"}, "notes": ["A carrier's mass is the harmonic mean over directions.", "The distance to the next band is the least at one k-point, among the states within 0.1 eV of the edge.", "Spin–orbit coupling on its heavy atoms can change the masses markedly.", "Coordinates of k are in the reciprocal axes of the conventional cell.", "The remaining notes are on the crystal's structure and ground state.", "Nearly all the compounds of Ra from which the hull is built are copies of like elements' compounds, so a missing competing phase is likelier than usual.", "The gap in r²SCAN is typically 20 to 30% too narrow, by our tests."], "caution": "Some of these results are doubtful; see the notes after them.", "structure": {"cell": {"a": 7.007, "b": 7.02, "c": 9.157, "beta": 112.26}, "sites": [["Ra", "4a", 0, 0.1262, 0], ["Be", "4a", 0.0915, 0.3873, 0.6654], ["P", "4a", 0.4276, 0.1395, 0.835], ["O", "4a", 0.0828, 0.2074, 0.3406], ["O", "4a", 0.212, 0.1844, 0.7088], ["O", "4a", 0.4031, 0.1244, 0.9956], ["O", "4a", 0.4978, 0.0571, 0.2968], ["F", "4a", 0.2442, 0.4557, 0.1557]], "relaxed_in": "r²SCAN", "starting_structure": "a guess, made by putting other elements into another crystal's structure, with its cell estimated from like compounds, by learned potentials and a fit to DFT's volumes"}, "values": {"electron_mass_mₑ": 0.43, "electron_masses_by_direction_mₑ": {"along b": 0.4, "across that direction": 0.44}, "electron_density_of_states_mass_mₑ": 0.42, "effective_density_of_conduction_states_at_300_K_per_cm3": 6.9e+18, "conduction_bottom_at": "Γ", "distance_to_the_next_conduction_band_eV": 1.44, "hole_mass_mₑ": 9.4, "hole_masses_by_direction_mₑ": {"at 11° from a": 6.7, "along b": 9.7, "at 11° from the normal to the ab plane": 15}, "hole_density_of_states_mass_mₑ": 18, "effective_density_of_valence_states_at_300_K_per_cm3": 1.9e+21, "valence_top_at": "near k = (0.41, 0.48, 0.07)", "distance_to_the_next_valence_band_eV": 0.0}, "ground_state": {"method": "r²SCAN", "program": "dft", "energy_above_hull_meV_per_atom": 0, "magnetic_order": "none"}, "notes_on_the_results": {"on_the_method": {"known_error": "We have no test on bands as narrow as its holes', whose masses depend strongly on the functional, and whose real carriers often hop as small polarons, while in our tests the electrons' masses of 12 semiconductors were 8% off HSE06's."}}, "run_times": {"this_property": ["r²SCAN single point with band energies, 5 runs (16 atoms, 48 k-points): from 29 s (bands at 70 k-points) to 87 s (bands at 320 k-points) on 16 vCPUs (Intel Xeon), summing to 4.9 min.", "r²SCAN single point with band energies, 2 runs (16 atoms, 48 k-points): 30 s (bands at 1 k-point) and 60 s (bands at 35 k-points) on 4 vCPUs (Intel Xeon).", "BoltzTraP2, band interpolation and Boltzmann transport (16 atoms, 6 bands, 637 irreducible k-points): 29 s on 4 vCPUs (Intel Xeon).", "Together these used 86 vCPU-minutes."]}}